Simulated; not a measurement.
{"formula": "Pd3AuAl2", "space_group": "P2_1/m", "property": "Bader charges", "method": {"name": "r²SCAN, with Bader's analysis of the density", "program": "our DFT code", "known_error": "In our tests on over 100 crystals, our DFT code's and VASP's mean charges of an element differed by 0.01 e in the median, and by about 0.3 e at most, in perchlorates, where our DFT code's match a calculation with all the electrons."}, "notes": ["Sites are numbered by element in the order of the structure's list, and are given only where an element's atoms differ by 0.05 e or more.", "A Bader charge is not an oxidation state: in a salt it's usually smaller, and in an alloy it also counts how the atoms share the space.", "Our own script averages the atoms' charges, and gives any maximum of the density on a bond between two like atoms of a non-metal or metalloid to those atoms.", "Electrons between the atoms, as in an electride, count as an atom's unless the density has a maximum there.", "The values leave out spin–orbit coupling."], "values": {"mean_charges_e": {"Pd": -0.96, "Au": -0.96, "Al": 1.92}, "charges_of_unlike_sites_e": {"Pd1": -0.9, "Pd2": -0.99, "Pd3": -0.98, "Al1": 1.89, "Al2": 1.94}, "mean_basin_volumes_Å3": {"Pd": 18.6, "Au": 20.6, "Al": 6.2}}, "structure": {"cell": {"a": 5.473, "b": 4.11, "c": 7.895, "beta": 90.6}, "sites": [["Pd", "2e", 0.0465, 0.25, 0.2058], ["Pd", "2e", 0.1695, 0.25, 0.5641], ["Pd", "2e", 0.661, 0.25, 0.9361], ["Au", "2e", 0.5476, 0.25, 0.2925], ["Al", "2e", 0.1882, 0.25, 0.8947], ["Al", "2e", 0.7218, 0.25, 0.6156]], "relaxed_in": "r²SCAN", "starting_structure": "a guess, made by putting other elements into another crystal's structure, and relaxing or resizing it with learned potentials"}, "ground_state": {"method": "r²SCAN", "program": "our DFT code", "energy_above_hull_meV_per_atom": 0, "magnetic_order": "none"}, "run_times": {"this_property": ["Our DFT code, r²SCAN single point with Bader charges (12 atoms, 504 k-points): 19 s on 16 vCPUs (AMD EPYC)."]}}